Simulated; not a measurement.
{"series": "Wet etching by water, helped by ethylenediamine, with 3 further water molecules: Si–OSiH₃, with OSiH₃ or CH₃ on the centre", "what_changes": "the number of CH₃ groups on the centre", "about": "These values are gathered from the members' own records, and the series may have further members that aren't given here. A pair of members is compared in the methods that have both. The methods disagree on it if two put it in opposite orders, each by more than any stated margin, and it's otherwise too close to tell if one is within that margin. Signs are counted likewise. A percentage is null where the mean size is within the margin. Agreement between methods doesn't show that they're right.", "quantities": [{"quantity": "the free-energy barrier at 25 °C, in kJ/mol, as the largest rise from the separate reactants, their complex or an intermediate", "methods_and_checks": ["Each cluster is a free molecule, whose name gives the bond that breaks after a dash, or as atoms 1 and 2 of its SMILES, and one step's rate isn't a film's etch rate. The functionals' values are def2-TZVPD single points by PySCF 2.15.1, in SMD water unless another continuum is named, on B3LYP-D4's structures, which a learned potential proposed, and with B3LYP-D4's vibrations. Any CCSD(T) is Psi4 1.11's DLPNO, with MP2's correction to the basis limit and ωB97M-V's solvation. The separate reactants are the cluster alone, and the etchant with its waters, each at 1 mol/L but for water, which is pure. Every method's barrier is along the path whose top is the lowest found by ωB97M-V, though it may start from a minimum beside that path, and every method's highest free energy is on that same path, which needn't be the lowest by the other methods. These calculations missed their check against measurements. ωB97M-V's barriers are 13 kJ/mol (17%) off on average for molecules in water, and order 49 of 53 clearly different pairs rightly, but its differences are about as far off as the measured ones are large. Against films' etch rates it's 27 kJ/mol (30%) off for Si, Ge and their compounds, and 44 (54%) too low for metals' oxides. It orders only 24 of 35 clear pairs of films rightly, and wrongly makes nitride faster than silica in dilute HF, and Ge slower than Si in H₂O₂.", "Water's own path also runs in such a bath, so a barrier above water's doesn't mean that this etchant slows the step."], "members": [{"member": "Si(OSiH₃)₂(CH₃)–OSiH₃", "note": "Associative.", "ωB97M-V": 62.8, "PBE0-D3(BJ)": 63.1, "r²SCAN-D4": 55.1, "LC-ωPBE-D3(BJ)": 62.6, "ωB97M-V in C-PCM": 60.5}, {"member": "Si(CH₃)₃–OSiH₃", "note": "Associative.", "ωB97M-V": 87.1, "PBE0-D3(BJ)": 90.7, "r²SCAN-D4": 85.3, "LC-ωPBE-D3(BJ)": 88.7, "ωB97M-V in C-PCM": 91.8}], "agreement": {"margin": 4.0, "all methods": {"on_each_member's_sign": {"agree": 2, "disagree": 0}, "on_each_pair's_order": {"agree": 1, "disagree": 0}}, "PBE0-D3(BJ) against ωB97M-V": {"on_each_member's_sign": {"agree": 2, "disagree": 0}, "on_each_pair's_order": {"agree": 1, "disagree": 0}, "mean_difference": 1.95, "mean_absolute_difference_as_percent_of_the_mean_size": 2.6, "mean_absolute_difference_in_changes_between_members_as_percent_of_their_mean_size": 13.6}, "r²SCAN-D4 against ωB97M-V": {"on_each_member's_sign": {"agree": 2, "disagree": 0}, "on_each_pair's_order": {"agree": 1, "disagree": 0}, "mean_difference": -4.75, "mean_absolute_difference_as_percent_of_the_mean_size": 6.3, "mean_absolute_difference_in_changes_between_members_as_percent_of_their_mean_size": 24.3}, "LC-ωPBE-D3(BJ) against ωB97M-V": {"on_each_member's_sign": {"agree": 2, "disagree": 0}, "on_each_pair's_order": {"agree": 1, "disagree": 0}, "mean_difference": 0.7, "mean_absolute_difference_as_percent_of_the_mean_size": 1.2, "mean_absolute_difference_in_changes_between_members_as_percent_of_their_mean_size": 7.4}, "ωB97M-V in C-PCM against ωB97M-V": {"on_each_member's_sign": {"agree": 2, "disagree": 0}, "on_each_pair's_order": {"agree": 1, "disagree": 0}, "mean_difference": 1.2, "mean_absolute_difference_as_percent_of_the_mean_size": 4.7, "mean_absolute_difference_in_changes_between_members_as_percent_of_their_mean_size": 28.8}}}, {"quantity": "the path's highest free energy above the separate reactants at 25 °C, in kJ/mol", "methods_and_checks": ["Each cluster is a free molecule, whose name gives the bond that breaks after a dash, or as atoms 1 and 2 of its SMILES, and one step's rate isn't a film's etch rate. The functionals' values are def2-TZVPD single points by PySCF 2.15.1, in SMD water unless another continuum is named, on B3LYP-D4's structures, which a learned potential proposed, and with B3LYP-D4's vibrations. Any CCSD(T) is Psi4 1.11's DLPNO, with MP2's correction to the basis limit and ωB97M-V's solvation. The separate reactants are the cluster alone, and the etchant with its waters, each at 1 mol/L but for water, which is pure. Every method's barrier is along the path whose top is the lowest found by ωB97M-V, though it may start from a minimum beside that path, and every method's highest free energy is on that same path, which needn't be the lowest by the other methods. These calculations missed their check against measurements. ωB97M-V's barriers are 13 kJ/mol (17%) off on average for molecules in water, and order 49 of 53 clearly different pairs rightly, but its differences are about as far off as the measured ones are large. Against films' etch rates it's 27 kJ/mol (30%) off for Si, Ge and their compounds, and 44 (54%) too low for metals' oxides. It orders only 24 of 35 clear pairs of films rightly, and wrongly makes nitride faster than silica in dilute HF, and Ge slower than Si in H₂O₂.", "Water's own path also runs in such a bath, so a barrier above water's doesn't mean that this etchant slows the step."], "members": [{"member": "Si(OSiH₃)₂(CH₃)–OSiH₃", "ωB97M-V": 62.8, "PBE0-D3(BJ)": 63.1, "r²SCAN-D4": 55.1, "LC-ωPBE-D3(BJ)": 62.6, "ωB97M-V in C-PCM": 60.5}, {"member": "Si(CH₃)₃–OSiH₃", "ωB97M-V": 87.1, "PBE0-D3(BJ)": 90.7, "r²SCAN-D4": 85.3, "LC-ωPBE-D3(BJ)": 88.7, "ωB97M-V in C-PCM": 91.8}], "agreement": {"margin": 4.0, "all methods": {"on_each_member's_sign": {"agree": 2, "disagree": 0}, "on_each_pair's_order": {"agree": 1, "disagree": 0}}, "PBE0-D3(BJ) against ωB97M-V": {"on_each_member's_sign": {"agree": 2, "disagree": 0}, "on_each_pair's_order": {"agree": 1, "disagree": 0}, "mean_difference": 1.95, "mean_absolute_difference_as_percent_of_the_mean_size": 2.6, "mean_absolute_difference_in_changes_between_members_as_percent_of_their_mean_size": 13.6}, "r²SCAN-D4 against ωB97M-V": {"on_each_member's_sign": {"agree": 2, "disagree": 0}, "on_each_pair's_order": {"agree": 1, "disagree": 0}, "mean_difference": -4.75, "mean_absolute_difference_as_percent_of_the_mean_size": 6.3, "mean_absolute_difference_in_changes_between_members_as_percent_of_their_mean_size": 24.3}, "LC-ωPBE-D3(BJ) against ωB97M-V": {"on_each_member's_sign": {"agree": 2, "disagree": 0}, "on_each_pair's_order": {"agree": 1, "disagree": 0}, "mean_difference": 0.7, "mean_absolute_difference_as_percent_of_the_mean_size": 1.2, "mean_absolute_difference_in_changes_between_members_as_percent_of_their_mean_size": 7.4}, "ωB97M-V in C-PCM against ωB97M-V": {"on_each_member's_sign": {"agree": 2, "disagree": 0}, "on_each_pair's_order": {"agree": 1, "disagree": 0}, "mean_difference": 1.2, "mean_absolute_difference_as_percent_of_the_mean_size": 4.7, "mean_absolute_difference_in_changes_between_members_as_percent_of_their_mean_size": 28.8}}}]}